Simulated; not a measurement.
{"formula": "Ba3YMnS6", "space_group": "R-3c", "property": "phonon spectrum", "method": {"name": "harmonic phonons by finite displacements in r²SCAN+rVV10", "program": "Our DFT code for the forces and phonopy 4.13 for the interpolation, with our own scripts for the force constants and sums", "known_error": "In our tests of r²SCAN, 11 of 136 crystals with a measured structure had an imaginary mode, and in 7 crystals whose lowest mode was at 20i to 73i cm⁻¹, VASP's lay within 9 cm⁻¹ of it."}, "notes": ["The force constants are from frozen waves at 4 distinct wavevectors, on a superlattice that is at least 16 Å across.", "The electrons are smeared by 0.15 eV, which weakens any anomaly that comes from the Fermi surface.", "The zone's boundary is listed only where a wave doubles the cell.", "The k-points can move a metal's low modes far: in our tests a denser mesh raised one by half in one metal, and made a large imaginary one real in another.", "The dispersion's lines are in the reciprocal axes of the conventional cell, and run from Γ up to the wave that doubles the primitive cell. A point with * is interpolated, which is least sure for the lowest branches, and can make a real mode imaginary.", "A negative frequency is an imaginary one.", "Wavevectors q are in the reciprocal axes of the conventional cell.", "The remaining notes are on the crystal's structure and ground state.", "Without a U, r²SCAN+rVV10 can turn an insulating sulfide or selenide with moments into a metal, as r²SCAN did GaV₄S₈ in our tests, though most such metals had no gap in HSE06 either.", "r²SCAN+rVV10 can give a metal moments that are too large, or that the real one lacks, and can choose the wrong order."], "caution": "Some of these results are doubtful; see the notes after them.", "values": {"has_imaginary_modes": true, "most_imaginary_frequency_cm-1": -141, "most_imaginary_at": "q = (0, 1/2, 1)", "highest_frequency_cm-1": 309, "optical_frequencies_at_gamma_cm-1": [54, 56, 56, 69, 75, 77, 77, 79, 79, 82, 83, 83, 94, 96, 96, 98, 98, 103, 103, 107, 112, 121, 121, 128, 128, 142, 142, 143, 146, 152, 156, 170, 174, 174, 175, 182, 183, 183, 195, 195, 201, 201, 207, 207, 212, 212, 219, 238, 238, 246, 246, 246, 257, 257, 259, 259, 266, 266, 266, 274, 275, 302, 309], "frequencies_at_zone_boundary_cm-1": {"q = (0, 1/2, 1)": [-141, -96, -89, 23, 55, 62, 63, 64, 67, 74, 75, 78, 80, 83, 86, 88, 89, 92, 94, 94, 98, 99, 102, 110, 112, 123, 130, 134, 135, 141, 141, 142, 148, 149, 155, 164, 166, 168, 177, 182, 186, 188, 193, 196, 199, 207, 207, 211, 216, 221, 222, 236, 239, 239, 248, 250, 251, 252, 264, 272, 277, 288, 290, 292, 294, 303], "q = (0, 0, 3/2)": [-101, -101, -101, -101, 37, 37, 69, 69, 69, 69, 72, 72, 80, 80, 80, 80, 87, 87, 91, 91, 91, 91, 105, 105, 126, 126, 126, 126, 127, 127, 140, 140, 140, 140, 143, 143, 164, 164, 182, 182, 182, 182, 191, 191, 203, 203, 203, 203, 231, 231, 231, 231, 238, 238, 246, 246, 246, 246, 282, 282, 282, 282, 289, 289, 296, 296], "q = (1/2, 0, 1/2)": [-95, -95, 50, 50, 52, 52, 71, 71, 76, 76, 81, 81, 84, 84, 88, 88, 91, 91, 94, 94, 104, 104, 112, 112, 125, 125, 127, 127, 136, 136, 144, 144, 151, 151, 158, 158, 163, 163, 184, 184, 193, 193, 196, 196, 199, 199, 206, 206, 230, 230, 233, 233, 237, 237, 248, 248, 251, 251, 263, 263, 276, 276, 291, 291, 300, 300]}, "dispersion_cm-1": {"(ζ, 0, 0)": {"ζ = 0": [0, 0, 0, 54, 56, 56, 69, 75, 77, 77, 79, 79, 82, 83, 83, 94, 96, 96, 98, 98, 103, 103, 107, 112, 121, 121, 128, 128, 142, 142, 143, 146, 152, 156, 170, 174, 174, 175, 182, 183, 183, 195, 195, 201, 201, 207, 207, 212, 212, 219, 238, 238, 246, 246, 246, 257, 257, 259, 259, 265, 265, 266, 274, 275, 302, 309], "ζ = 3/4*": [-127, -102, -54, -34, 39, 59, 65, 71, 72, 75, 75, 77, 80, 83, 86, 86, 89, 90, 94, 97, 98, 99, 101, 101, 113, 120, 131, 131, 133, 139, 142, 142, 149, 152, 152, 160, 163, 169, 175, 181, 182, 191, 194, 197, 198, 204, 205, 210, 219, 220, 223, 238, 241, 242, 244, 250, 252, 256, 263, 266, 279, 286, 290, 293, 299, 299], "ζ = 3/2": [-141, -96, -89, 23, 55, 62, 63, 64, 67, 74, 75, 78, 80, 83, 86, 88, 89, 92, 94, 94, 98, 99, 102, 110, 112, 123, 130, 134, 135, 141, 141, 142, 148, 149, 155, 164, 166, 168, 177, 182, 186, 188, 193, 196, 199, 207, 207, 211, 216, 221, 222, 236, 239, 239, 248, 250, 251, 252, 264, 272, 277, 288, 290, 292, 294, 303]}, "(ζ, ζ, 0)": {"ζ = 0": [0, 0, 0, 54, 56, 56, 69, 75, 77, 77, 79, 79, 82, 83, 83, 94, 96, 96, 98, 98, 103, 103, 107, 112, 121, 121, 128, 128, 142, 142, 143, 146, 152, 156, 170, 174, 174, 175, 182, 183, 183, 195, 195, 201, 201, 207, 207, 212, 212, 219, 238, 238, 246, 246, 246, 257, 257, 259, 259, 265, 265, 266, 274, 275, 302, 309], "ζ = 1/3*": [-121, -73, -67, 42, 46, 62, 63, 68, 69, 74, 74, 80, 80, 81, 82, 87, 88, 93, 93, 95, 98, 102, 104, 109, 114, 123, 128, 130, 135, 141, 143, 144, 151, 153, 159, 161, 165, 168, 180, 183, 185, 192, 194, 199, 199, 203, 209, 216, 216, 221, 222, 235, 240, 243, 244, 250, 253, 254, 262, 266, 274, 285, 285, 292, 297, 304], "ζ = 1/2": [-141, -96, -89, 23, 55, 62, 63, 64, 67, 74, 75, 78, 80, 83, 86, 88, 89, 92, 94, 94, 98, 99, 102, 110, 112, 123, 130, 134, 135, 141, 141, 142, 148, 149, 155, 164, 166, 168, 177, 182, 186, 188, 193, 196, 199, 207, 207, 211, 216, 221, 222, 236, 239, 239, 248, 250, 251, 252, 264, 272, 277, 288, 290, 292, 294, 303]}, "(0, 0, ζ)": {"ζ = 0": [0, 0, 0, 54, 56, 56, 69, 75, 77, 77, 79, 79, 82, 83, 83, 94, 96, 96, 98, 98, 103, 103, 107, 112, 121, 121, 128, 128, 142, 142, 143, 146, 152, 156, 170, 174, 174, 175, 182, 183, 183, 195, 195, 201, 201, 207, 207, 212, 212, 219, 238, 238, 246, 246, 246, 257, 257, 259, 259, 265, 265, 266, 274, 275, 302, 309], "ζ = 3/4*": [-93, -93, -38, -38, 65, 70, 70, 71, 72, 72, 74, 80, 80, 86, 88, 90, 92, 92, 96, 96, 96, 98, 104, 104, 118, 118, 130, 131, 134, 134, 138, 138, 144, 157, 157, 157, 160, 179, 179, 182, 184, 195, 195, 198, 198, 199, 204, 204, 221, 225, 225, 237, 237, 243, 243, 253, 253, 257, 257, 264, 285, 286, 288, 288, 293, 306], "ζ = 9/8*": [-122, -122, -60, -60, -47, 65, 65, 67, 69, 73, 73, 80, 80, 81, 84, 84, 87, 89, 92, 92, 97, 97, 97, 105, 118, 118, 125, 133, 133, 140, 141, 141, 146, 146, 148, 159, 159, 170, 171, 177, 177, 191, 191, 199, 201, 201, 206, 206, 221, 221, 225, 238, 238, 243, 243, 251, 251, 252, 268, 268, 287, 290, 290, 292, 292, 299], "ζ = 3/2": [-101, -101, -101, -101, 37, 37, 69, 69, 69, 69, 72, 72, 80, 80, 80, 80, 87, 87, 91, 91, 91, 91, 105, 105, 126, 126, 126, 126, 127, 127, 140, 140, 140, 140, 143, 143, 164, 164, 182, 182, 182, 182, 191, 191, 203, 203, 203, 203, 231, 231, 231, 231, 238, 238, 246, 246, 246, 246, 282, 282, 282, 282, 289, 289, 296, 296]}}, "density_of_states": {"bin_width_cm-1": 20, "percent_of_modes": [0, 1, 2, 11, 13, 6, 8, 8, 5, 9, 5, 7, 8, 4, 6, 1], "percent_imaginary": 4.5}, "mean_frequency_cm-1": null, "zero_point_energy_meV_per_atom": null, "vibrational_entropy_J_per_K_mol_atoms": null, "isochoric_heat_capacity_J_per_K_mol_atoms": null}, "structure": {"cell": {"a": 11.977, "c": 13.544}, "sites": [["Ba", "18e", 0.379, 0, 0.25], ["Y", "6a", 0, 0, 0.25], ["Mn", "6b", 0, 0, 0], ["S", "36f", 0.0275, 0.1787, 0.3873]], "relaxed_in": "r²SCAN+rVV10", "starting_structure": "a guess, made by putting other elements into another crystal's structure, and relaxing or resizing it with learned potentials"}, "ground_state": {"method": "r²SCAN+rVV10", "program": "our DFT code", "energy_above_hull_meV_per_atom": 0, "magnetic_order": "ferromagnetic"}, "notes_on_the_results": {"notes": ["The imaginary modes weren't calculated again with more k-points, although too few can make one where the bands are steep.", "There are imaginary modes at 3 of the 4 wavevectors that were calculated. The lowest calculated mode is 141i cm⁻¹ at q = (0, 1/2, 1). It has 94% of its kinetic energy on S. S moves furthest. So in r²SCAN the crystal would distort at 0 K, but that functional can invent such a mode in a magnetic metal. In our test it gave a stable ferromagnet (hcp Co) a mode of about 250i cm⁻¹ in two codes, where PBEsol has a real one at 266 cm⁻¹.", "The sums over the modes don't count as values, since they need every mode to be real. With every imaginary mode, which is 4.5% of all, taken as a real one of the same size, the sums over the zone give a mean frequency of 160 cm⁻¹, a zero-point energy of 29.7 meV per atom, and at 298 K an entropy of 35.5 and a heat capacity of 23.5 J/(K·mol of atoms).", "The forces are those of its calculated ferromagnetic order at 0 K.", "The remaining notes are on the crystal's structure and ground state.", "The Mn ions lie on a symmetry axis and, by a rough count from the net moment, may have their d level partly filled. Uniform strains that split it led to no clearly lower state, but no run started from a Jahn–Teller distortion that alternates from ion to ion. So r²SCAN+rVV10 could have missed a gap that needs such a distortion, or an order of the orbitals or charges.", "The ground state's Fermi level lies about 0.3 eV above a gap of about 0.7 eV, with 2 electrons between them for every 22 atoms, and about 0.3 eV below a gap of about 0.9 eV, with 2 holes between them for every 22 atoms."]}, "run_times": {"this_property": ["Our DFT code, r²SCAN+rVV10 single point, 57 runs (spin-polarised): from 28 s (22 atoms, 128 k-points) to 5.0 min (44 atoms, 4×4×4 k-mesh) on 16 vCPUs, summing to 2.3 h.", "phonopy, phonon spectrum and thermal properties from given force constants (22 atoms): 2 s on 4 vCPUs (AMD EPYC).", "phonopy, phonon density of states from given force constants (22 atoms): 1 s on 4 vCPUs (AMD EPYC).", "phonopy, phonon dispersion from given force constants (22 atoms): 2 s on 4 vCPUs (AMD EPYC).", "Together these used 37 vCPU-hours."]}}